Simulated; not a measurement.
{"series": "Selective deposition: Ru(cymene)(chd) [(1,3-cyclohexadiene)(p-cymene)ruthenium] on a layer of each inhibitor on methylated amorphous SiO₂ (a model of SiOCH), with 2.8 Si–CH₃ and 1.4 OH per nm²", "what_changes": "the inhibitor", "about": "These values are gathered from the members' own records, and the series may have further members that aren't given here. A pair of members is compared in the methods that have both. The methods disagree on it if two put it in opposite orders, each by more than any stated margin, and it's otherwise too close to tell if one is within that margin. Signs are counted likewise. A percentage is null where the mean size is within the margin. Agreement between methods doesn't show that they're right.", "quantities": [{"quantity": "the whole precursor's adsorption energy on the full layer, in eV", "methods_and_checks": ["Plane-wave PAW DFT on slabs in the DFT code. Learned potentials proposed the structures, r²SCAN+rVV10 converged them, and any other method is a single point on those. Energies have no zero-point terms. Each member has the fastest of its searched reactions, by transition-state theory at 250 °C and 10 Pa, so the sort can change along the series. A product can fall back until its by-product leaves, or until a further step uses it up, which is assumed to take a second. An H atom that splits off an arriving molecule on a metal is assumed not to return. The layer is one packing in a small periodic cell, on an ideal slab, and a missing molecule repeats in every cell. A real layer has a range of gaps, and boundaries and dirt, and can spread aside to make room. A co-reactant can also change it, as by hydrolysing a silane's remaining ligands. So these numbers don't say whether a real film grows. No barrier in a layer has been checked against a measurement. Forty cases on layers were searched again, from another seed and with twice the effort. In r²SCAN+rVV10, 76 bound states moved by 0.06 eV on average (5% of the binding), and three were lower by 0.2 to 0.9 eV. 126 reactions' tops moved by 0.15 eV (13% of their mean distance from the gas's level): 12 were lower by 0.2 to 1.3 eV, and 14 higher by 0.2 to 1.0. So the fastest rate at 250 °C moved over a hundredfold on 17 of 75 faces. Both searches share their potentials and their rules for sites, and can miss the same path. These are calculated steps on ideal slabs, and no forecast of whether or where a film grows, even where the methods agree. A rule that we built on such steps called 22 of 50 published cases of selective deposition rightly (44%), where always saying “no selectivity” gets 25."], "members": [{"member": "AcOH [acetic acid]", "r²SCAN+rVV10": -0.76, "rev-vdW-DF2": -0.7, "optB88-vdW": -1.06, "HSE06-D3(BJ)": -0.89, "ωB97M-V": -0.89}, {"member": "SiMe₂(NMe₂)₂ [bis(dimethylamino)dimethylsilane]", "r²SCAN+rVV10": -0.84, "rev-vdW-DF2": -0.77, "optB88-vdW": -1.13, "HSE06-D3(BJ)": -0.94, "ωB97M-V": -0.98}, {"member": "SiMe₃(NMe₂) [(dimethylamino)trimethylsilane]", "r²SCAN+rVV10": -0.81, "rev-vdW-DF2": -0.73, "optB88-vdW": -1.12, "HSE06-D3(BJ)": -0.9, "ωB97M-V": -0.95}], "agreement": {"margin": 0.1, "all methods": {"on_each_member's_sign": {"agree": 3, "disagree": 0}, "on_each_pair's_order": {"agree": 0, "disagree": 0, "too_close_to_tell": 3}}, "rev-vdW-DF2 against r²SCAN+rVV10": {"on_each_member's_sign": {"agree": 3, "disagree": 0}, "on_each_pair's_order": {"agree": 0, "disagree": 0, "too_close_to_tell": 3}, "mean_difference": 0.07, "mean_absolute_difference_as_percent_of_the_mean_size": 8.7, "mean_absolute_difference_in_changes_between_members_as_percent_of_their_mean_size": null}, "optB88-vdW against r²SCAN+rVV10": {"on_each_member's_sign": {"agree": 3, "disagree": 0}, "on_each_pair's_order": {"agree": 0, "disagree": 0, "too_close_to_tell": 3}, "mean_difference": -0.3, "mean_absolute_difference_as_percent_of_the_mean_size": 37.3, "mean_absolute_difference_in_changes_between_members_as_percent_of_their_mean_size": null}, "HSE06-D3(BJ) against r²SCAN+rVV10": {"on_each_member's_sign": {"agree": 3, "disagree": 0}, "on_each_pair's_order": {"agree": 0, "disagree": 0, "too_close_to_tell": 3}, "mean_difference": -0.107, "mean_absolute_difference_as_percent_of_the_mean_size": 13.3, "mean_absolute_difference_in_changes_between_members_as_percent_of_their_mean_size": null}, "ωB97M-V against r²SCAN+rVV10": {"on_each_member's_sign": {"agree": 3, "disagree": 0}, "on_each_pair's_order": {"agree": 0, "disagree": 0, "too_close_to_tell": 3}, "mean_difference": -0.137, "mean_absolute_difference_as_percent_of_the_mean_size": 17.0, "mean_absolute_difference_in_changes_between_members_as_percent_of_their_mean_size": null}}}, {"quantity": "the energy of the fastest reaction's top on the full layer, from the reactants, in eV", "methods_and_checks": ["Plane-wave PAW DFT on slabs in the DFT code. Learned potentials proposed the structures, r²SCAN+rVV10 converged them, and any other method is a single point on those. Energies have no zero-point terms. Each member has the fastest of its searched reactions, by transition-state theory at 250 °C and 10 Pa, so the sort can change along the series. A product can fall back until its by-product leaves, or until a further step uses it up, which is assumed to take a second. An H atom that splits off an arriving molecule on a metal is assumed not to return. The layer is one packing in a small periodic cell, on an ideal slab, and a missing molecule repeats in every cell. A real layer has a range of gaps, and boundaries and dirt, and can spread aside to make room. A co-reactant can also change it, as by hydrolysing a silane's remaining ligands. So these numbers don't say whether a real film grows. No barrier in a layer has been checked against a measurement. Forty cases on layers were searched again, from another seed and with twice the effort. In r²SCAN+rVV10, 76 bound states moved by 0.06 eV on average (5% of the binding), and three were lower by 0.2 to 0.9 eV. 126 reactions' tops moved by 0.15 eV (13% of their mean distance from the gas's level): 12 were lower by 0.2 to 1.3 eV, and 14 higher by 0.2 to 1.0. So the fastest rate at 250 °C moved over a hundredfold on 17 of 75 faces. Both searches share their potentials and their rules for sites, and can miss the same path. These are calculated steps on ideal slabs, and no forecast of whether or where a film grows, even where the methods agree. A rule that we built on such steps called 22 of 50 published cases of selective deposition rightly (44%), where always saying “no selectivity” gets 25."], "members": [{"member": "AcOH [acetic acid]", "note": "O–H* + Ru(cymene)(chd) → O–Ru(cymene)(chd·H)*. Its top is a constrained structure, and no saddle.", "r²SCAN+rVV10": 1.16, "rev-vdW-DF2": 1.27, "optB88-vdW": 0.77, "HSE06-D3(BJ)": 1.22, "ωB97M-V": 1.2}, {"member": "SiMe₂(NMe₂)₂ [bis(dimethylamino)dimethylsilane]", "note": "O–H* + Ru(cymene)(chd) → O–Ru(cymene)(chd·H)*. Its top is a constrained structure, and no saddle.", "r²SCAN+rVV10": 1.04, "rev-vdW-DF2": 1.14, "optB88-vdW": 0.65, "HSE06-D3(BJ)": 1.11, "ωB97M-V": 1.04}, {"member": "SiMe₃(NMe₂) [(dimethylamino)trimethylsilane]", "note": "O–H* + Ru(cymene)(chd) → O–Ru(cymene)(chd·H)*. Its top is a constrained structure, and no saddle.", "r²SCAN+rVV10": 0.86, "rev-vdW-DF2": 0.95, "optB88-vdW": 0.46, "HSE06-D3(BJ)": 0.91, "ωB97M-V": 0.82}], "agreement": {"margin": 0.1, "all methods": {"on_each_member's_sign": {"agree": 3, "disagree": 0}, "on_each_pair's_order": {"agree": 3, "disagree": 0}}, "rev-vdW-DF2 against r²SCAN+rVV10": {"on_each_member's_sign": {"agree": 3, "disagree": 0}, "on_each_pair's_order": {"agree": 3, "disagree": 0}, "mean_difference": 0.1, "mean_absolute_difference_as_percent_of_the_mean_size": 9.8, "mean_absolute_difference_in_changes_between_members_as_percent_of_their_mean_size": 6.7}, "optB88-vdW against r²SCAN+rVV10": {"on_each_member's_sign": {"agree": 3, "disagree": 0}, "on_each_pair's_order": {"agree": 3, "disagree": 0}, "mean_difference": -0.393, "mean_absolute_difference_as_percent_of_the_mean_size": 38.6, "mean_absolute_difference_in_changes_between_members_as_percent_of_their_mean_size": 3.3}, "HSE06-D3(BJ) against r²SCAN+rVV10": {"on_each_member's_sign": {"agree": 3, "disagree": 0}, "on_each_pair's_order": {"agree": 3, "disagree": 0}, "mean_difference": 0.06, "mean_absolute_difference_as_percent_of_the_mean_size": 5.9, "mean_absolute_difference_in_changes_between_members_as_percent_of_their_mean_size": 6.7}, "ωB97M-V against r²SCAN+rVV10": {"on_each_member's_sign": {"agree": 3, "disagree": 0}, "on_each_pair's_order": {"agree": 3, "disagree": 0}, "mean_difference": 0.0, "mean_absolute_difference_as_percent_of_the_mean_size": 2.6, "mean_absolute_difference_in_changes_between_members_as_percent_of_their_mean_size": 26.7}}}]}